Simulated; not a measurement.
{"material": "P6₃/mmc Ti₂AlC(0001) on Fm-3m Rb₂Se(111)", "family": "metals on semiconductors and insulators", "design": {"substrate": "Rb2Se", "film": "Ti2AlC", "fit": 1}, "method": "One abrupt interface between two stoichiometric slabs in vacuum, at 0 K, with the film strained to the substrate. Indices are on the axes of each space group's standard setting. Each crystal was relaxed beforehand in r²SCAN+rVV10 in VASP. The learned potential PET-MAD ranked its faces and endings, and with D3 chose the arrangement, and but for magnetic metals and some other magnets set the film's thinning and inner displacements and each slab's far face, which DFT holds as they are. r²SCAN+rVV10 in our DFT code (PAW, 480 eV, dipole correction) relaxed up to 6 Å on each side of the interface, and the same atoms of each slab alone, for up to three pairs of endings. The values are those of the pair with the highest work of separation less the cost of its two cuts, which is the potential's less what the bare slabs gain in DFT. Band edges are those of the unstrained bulk crystals in HSE06, plus any spin–orbit shift from r²SCAN in VASP, lined up by the atoms' potentials in each slab's middle, and followed to the interface along any field there.", "check_against_measurements": {"summary": "The barriers were compared with published measurements on 249 pairs, whatever face was measured and with a pair's two barriers related by its measured gap, and were 0.45 eV off for electrons and 0.53 for holes (root mean square), with the largest misses on wide gaps. Their differences between two substrates under one metal beat predicting none, though for electrons only narrowly without the gaps of over 5 eV, but those between two metals on one substrate didn't: they were 0.44 eV off against 0.38, though 70% of those measured at 0.2 eV or more had the right sign. The works were compared with those of 62 pairs, mostly from liquid drops on ceramics or glass and then raised by 28% (the median by which the solid metals' calculated surface energies exceed their liquids' measured surface tensions), and were 0.76 J/m² too high on average, most of all on nitrides, SiC and diamond, and their differences were worse than predicting none (1.04 against 0.54 J/m²). The dipole is unchecked. Where two metals' barriers were calculated to differ by 0.65 eV or more, the measured difference was typically a third of that, so a ranking of metals is the calculation's, and may not hold in real contacts. The 25 electron barriers that were calculated at 0.6 eV or less, with 1.5 eV or more for holes, were 0.5 eV too low on average. About a fifth of the library was added after this comparison: most of its magnets, ordered alloys and semimetals, every crystal of over 24 atoms, and those with Pr, Nd or a noble gas. Eleven electron barriers with those metals, seven of them Cr's, were then 0.77 eV off, or 0.43 without Cr on BN, which was 2.2 eV too low. Three more were stopped unfinished.", "properties": {"electron barrier": {"bar": "missed, with an error in a change of substrate of 0.63 eV, against a bar of 0.40 and 1.31 for predicting no change", "least_change_taken_as_resolved": "0.65 eV"}, "hole barrier": {"bar": "missed, with an error in a change of substrate of 0.80 eV, against a bar of 0.40 and 1.71 for predicting no change", "least_change_taken_as_resolved": "0.8 eV"}}, "failed": {"a barrier's change between two metals on one substrate": "an error of 0.44 eV, against a bar of 0.40 and 0.38 for predicting no change", "work of separation": "an error in a change of 1.04 J/m², against a bar of 0.45 and 0.54 for predicting no change"}}, "known_limit": "Against measurements of liquid metals on crystals with a gap, this method's works of separation did worse than predicting no change. They are those of ideal, clean faces, and can be many times the measured ones, above all on diamond, SiC and nitrides. Our DFT code often warns that a k-mesh, which is shifted off Γ, lacks the crystal's symmetry. For 107 bulk crystals with that warning, the HSE06 gaps were within 0.1 eV of VASP's. Its effect on the slabs is untested.", "warnings": ["Nothing tests how far the two crystals would react in time, or whether this interface could be grown. Other faces, endings or oxygen contents can give very different values."], "caution": "Some of these results are doubtful; see the notes after them.", "substrate": {"formula": "Rb2Se", "space_group": "Fm-3m", "lattice_lengths_A": [7.993, 7.993, 7.993], "face": "(111)", "cells_in_the_ending": 1, "outer_planes_before_relaxing": "Rb, Se at 1.2 Å, Rb at 2.3 Å", "on_the_relaxed_bare_face": "each element's outermost atom lies at a depth of 0.0 Å for Rb and 1.2 Å for Se", "hse06_gap_eV": 2.63, "r2scan_rvv10_gap_without_spin_orbit_coupling_eV": 2.12, "spin_orbit_coupling_included": true, "bare_ionisation_energy_eV": 3.38, "bare_electron_affinity_eV": 0.75}, "film": {"formula": "Ti2AlC", "space_group": "P6_3/mmc", "lattice_lengths_A": [3.052, 3.052, 13.682], "face": "(0001)", "cells_in_the_ending": 1, "outer_planes_before_relaxing": "Ti, C at 1.1 Å, Ti at 2.3 Å", "on_the_relaxed_bare_face": "each element's outermost atom lies at a depth of 0.0 Å for Ti, 1.1 Å for C and 4.5 Å for Al", "note": "The lattice lengths are the unstrained crystal's, and the bare levels the strained film's.", "bare_work_function_eV": 4.71}, "fit": "13 cells of Ti₂AlC(0001) on 4 of Rb₂Se(111), with [2-750] along [10-1], in 110.6 Å² and 152 atoms; the film is strained by +2.7% and +2.7% in the plane and −1.2% along its normal", "values": {"electron_barrier_eV": 0.4, "hole_barrier_eV": 2.23, "work_of_separation_J_per_m2": 1.13, "shortest_distance_across_A": 2.64, "interface_dipole_eV": 3.56}, "standard_errors": {}, "definitions": {"electron_barrier_eV": "The substrate's conduction edge less the Fermi level.", "hole_barrier_eV": "The Fermi level less the substrate's valence edge.", "work_of_separation_J_per_m2": "The energy to part the interface into two relaxed slabs, with the film still strained.", "shortest_distance_across_A": "The shortest distance between an atom of the substrate and one of the film.", "interface_dipole_eV": "How far joining raises the film's levels against the substrate's, from where a common vacuum level puts them."}, "search": ["the learned potential PET-MAD, with D3's dispersion, relaxed 32 placings of 2 pairs of endings, and has a work of separation of 1.17 J/m² for this one", "Rb₂Se ends, before relaxing and in one cell of its face, in Rb, Se at 1.2 Å, Rb at 2.3 Å", "Ti₂AlC ends, before relaxing and in one cell of its face, in Ti, C at 1.1 Å, Ti at 2.3 Å"], "other_endings": ["in the same DFT with Ti₂AlC ending in Al, Ti at 2.3 Å, which ranks 0.90 J/m² behind: electron barrier 2.20 eV, hole barrier 0.43 eV, dipole +1.39 eV and work of separation 0.22 J/m², with a bare work function of 4.35 eV for Ti₂AlC and Al–Rb nearest across (its joined cell's furthest atom, of Al, moved 0.08 Å)"], "bonding": "shortest distance across 2.64 Å (Ti–Se, the film's atom first); contacts within 1.17 times their covalent radii and 0.7 Å of both atoms' shortest: Ti–Se 10.8 per nm² at 2.64–2.71 Å, Ti–Rb 0.9 per nm² at 3.20 Å", "structure": {"cell_A": [[11.303, 0.0, 0.0], [-5.652, 9.789, 0.0], [0.0, 0.0, 43.2]], "symbols": "Rb Se Rb Rb Se Rb Rb Se Rb Rb Se Rb Rb Se Rb Rb Se Rb Rb Se Rb Rb Se Rb Rb Se Rb Rb Se Rb Rb Se Rb Rb Se Rb Rb Se Rb Rb Se Rb Rb Se Rb Rb Se Rb Al Ti C Ti Al Ti C Ti Al Ti C Ti Al Ti C Ti Al Ti C Ti Al Ti C Ti Al Ti C Ti Al Ti C Ti Al Ti C Ti Al Ti C Ti Al Ti C Ti Al Ti C Ti Al Ti C Ti Al Ti C Ti Al Ti C Ti Al Ti C Ti Al Ti C Ti Al Ti C Ti Al Ti C Ti Al Ti C Ti Al Ti C Ti Al Ti C Ti Al Ti C Ti Al Ti C Ti Al Ti C Ti Al Ti C Ti", "substrate_atoms": 48, "positions_from_the_learned_potential_A": [[-0.0, 3.27, 6.9], [-0.0, 0.01, 8.07], [2.83, 1.64, 9.28], [0.0, 0.0, 11.57], [2.83, 1.63, 12.73], [0.0, 3.26, 13.88], [2.83, 1.63, 16.19], [0.0, 3.26, 17.34], [0.0, 0.0, 18.5], [-0.01, 3.99, 20.76], [5.91, 8.98, 23.15], [2.81, 1.63, 22.37], [-2.83, 8.16, 6.9], [-2.83, 4.9, 8.07], [0.0, 6.53, 9.28], [-2.83, 4.89, 11.57], [0.0, 6.53, 12.73], [-2.83, 8.16, 13.88], [0.0, 6.53, 16.19], [-2.83, 8.16, 17.34], [-2.83, 4.89, 18.5], [-3.44, 7.8, 20.74], [-2.81, 4.9, 23.03], [-0.38, 7.3, 22.3], [5.65, 3.27, 6.9], [5.65, 0.01, 8.07], [8.48, 1.64, 9.28], [5.65, 0.0, 11.57], [8.48, 1.63, 12.73], [5.65, 3.26, 13.88], [8.48, 1.63, 16.19], [5.65, 3.26, 17.34], [5.65, 0.0, 18.5], [6.26, 2.92, 20.75], [6.26, 0.63, 23.15], [9.33, 1.57, 22.28], [2.82, 8.16, 6.9], [2.82, 4.9, 8.07], [5.65, 6.53, 9.28], [2.83, 4.89, 11.57], [5.65, 6.53, 12.73], [2.83, 8.16, 13.88], [5.65, 6.53, 16.19], [2.83, 8.16, 17.34], [2.83, 4.89, 18.5], [2.82, 8.15, 21.06], [2.0, 5.12, 23.15], [5.18, 5.84, 22.29], [4.15, 2.9, 36.3], [3.71, 4.66, 34.1], [5.45, 4.16, 32.96], [4.14, 2.9, 31.83], [3.71, 4.66, 29.61], [4.15, 2.91, 27.4], [5.46, 4.15, 26.25], [3.7, 4.63, 25.16], [1.98, 5.16, 36.3], [1.53, 6.92, 34.1], [3.27, 6.42, 32.96], [1.97, 5.16, 31.83], [1.53, 6.92, 29.61], [1.96, 5.18, 27.4], [3.29, 6.42, 26.24], [1.58, 6.88, 25.16], [1.11, 2.15, 36.3], [0.66, 3.91, 34.1], [2.4, 3.41, 32.96], [1.1, 2.15, 31.83], [0.66, 3.91, 29.61], [1.09, 2.15, 27.4], [2.39, 3.43, 26.28], [0.69, 3.89, 25.14], [-0.2, 7.42, 36.3], [-0.64, 9.18, 34.1], [1.1, 8.68, 32.96], [-0.21, 7.42, 31.83], [-0.64, 9.18, 29.61], [-0.2, 7.41, 27.37], [1.09, 8.66, 26.24], [-0.66, 9.2, 25.16], [-1.07, 4.41, 36.3], [-1.51, 6.17, 34.1], [0.23, 5.67, 32.96], [-1.07, 4.41, 31.83], [-1.51, 6.17, 29.61], [-1.05, 4.41, 27.39], [0.22, 5.67, 26.21], [-1.58, 6.15, 25.18], [9.37, 1.4, 36.3], [8.92, 3.16, 34.1], [-0.64, 2.65, 32.96], [9.36, 1.4, 31.83], [8.93, 3.16, 29.61], [9.35, 1.4, 27.37], [-0.64, 2.66, 26.26], [8.95, 3.22, 25.18], [-2.37, 9.68, 36.3], [2.84, 1.65, 34.1], [4.58, 1.15, 32.96], [-2.38, 9.68, 31.83], [2.84, 1.65, 29.61], [-2.38, 9.67, 27.4], [4.6, 1.14, 26.28], [2.84, 1.65, 25.3], [-3.24, 6.67, 36.3], [-3.68, 8.43, 34.1], [-1.94, 7.92, 32.96], [-3.25, 6.67, 31.83], [-3.68, 8.43, 29.61], [-3.26, 6.68, 27.39], [-1.95, 7.92, 26.26], [-3.69, 8.46, 25.15], [7.19, 3.66, 36.3], [6.75, 5.41, 34.1], [-2.81, 4.91, 32.96], [7.19, 3.66, 31.83], [6.75, 5.42, 29.61], [7.18, 3.63, 27.39], [-2.81, 4.91, 26.33], [6.8, 5.36, 25.18], [6.32, 0.65, 36.3], [5.88, 2.4, 34.1], [7.62, 1.9, 32.96], [6.32, 0.64, 31.83], [5.88, 2.4, 29.61], [6.33, 0.64, 27.4], [7.62, 1.91, 26.21], [5.85, 2.38, 25.15], [5.89, 8.93, 36.3], [-0.21, 0.9, 34.1], [1.53, 0.39, 32.96], [5.88, 8.93, 31.83], [-0.2, 0.9, 29.61], [5.87, 8.91, 27.4], [1.51, 0.37, 26.28], [-0.18, 0.9, 25.17], [5.02, 5.92, 36.3], [4.58, 7.67, 34.1], [6.32, 7.17, 32.96], [5.01, 5.92, 31.83], [4.58, 7.68, 29.61], [5.02, 5.92, 27.37], [6.32, 7.16, 26.21], [4.59, 7.73, 25.16], [2.84, 8.18, 36.3], [8.05, 0.14, 34.1], [4.14, 9.43, 32.96], [2.84, 8.18, 31.83], [8.06, 0.15, 29.61], [2.84, 8.17, 27.38], [4.13, 9.45, 26.24], [8.0, 0.12, 25.16]], "relaxed_positions_A": [[-0.0, 3.27, 6.9], [-0.0, 0.01, 8.07], [2.83, 1.64, 9.28], [0.0, 0.0, 11.57], [2.83, 1.63, 12.73], [0.0, 3.26, 13.88], [2.83, 1.63, 16.19], [0.0, 3.26, 17.34], [0.0, 0.0, 18.5], [0.27, 3.79, 20.78], [5.81, 8.88, 24.68], [2.82, 1.61, 23.56], [-2.83, 8.16, 6.9], [-2.83, 4.9, 8.07], [0.0, 6.53, 9.28], [-2.83, 4.89, 11.57], [0.0, 6.53, 12.73], [-2.83, 8.16, 13.88], [0.0, 6.53, 16.19], [-2.83, 8.16, 17.34], [-2.83, 4.89, 18.5], [-3.42, 8.12, 20.78], [-2.85, 4.9, 24.75], [-0.75, 7.23, 23.41], [5.65, 3.27, 6.9], [5.65, 0.01, 8.07], [8.48, 1.64, 9.28], [5.65, 0.0, 11.57], [8.48, 1.63, 12.73], [5.65, 3.26, 13.88], [8.48, 1.63, 16.19], [5.65, 3.26, 17.34], [5.65, 0.0, 18.5], [5.97, 2.77, 20.78], [6.31, 0.63, 24.68], [9.44, 1.92, 23.4], [2.82, 8.16, 6.9], [2.82, 4.9, 8.07], [5.65, 6.53, 9.28], [2.83, 4.89, 11.57], [5.65, 6.53, 12.73], [2.83, 8.16, 13.88], [5.65, 6.53, 16.19], [2.83, 8.16, 17.34], [2.83, 4.89, 18.5], [2.8, 8.17, 22.95], [1.94, 5.19, 24.68], [5.38, 5.54, 23.4], [4.1, 2.88, 37.84], [3.66, 4.64, 35.64], [5.4, 4.14, 34.5], [4.1, 2.88, 33.37], [3.66, 4.64, 31.15], [4.11, 2.9, 28.93], [5.41, 4.14, 27.77], [3.67, 4.63, 26.67], [1.93, 5.14, 37.84], [1.49, 6.9, 35.64], [3.23, 6.39, 34.5], [1.92, 5.14, 33.37], [1.49, 6.9, 31.15], [1.93, 5.14, 28.91], [3.22, 6.39, 27.74], [1.49, 6.87, 26.67], [1.06, 2.13, 37.84], [0.62, 3.88, 35.64], [2.36, 3.38, 34.5], [1.05, 2.13, 33.37], [0.62, 3.89, 31.15], [1.04, 2.14, 28.93], [2.36, 3.39, 27.78], [0.67, 3.86, 26.66], [-0.24, 7.4, 37.84], [-0.69, 9.15, 35.64], [1.05, 8.65, 34.5], [-0.25, 7.4, 33.37], [-0.68, 9.16, 31.15], [-0.24, 7.41, 28.91], [1.05, 8.67, 27.74], [-0.7, 9.16, 26.67], [-1.11, 4.39, 37.84], [-1.56, 6.14, 35.64], [0.18, 5.64, 34.5], [-1.12, 4.39, 33.37], [-1.55, 6.14, 31.15], [-1.09, 4.39, 28.92], [0.19, 5.64, 27.73], [-1.59, 6.16, 26.73], [9.32, 1.37, 37.84], [8.88, 3.13, 35.64], [-0.69, 2.63, 34.5], [9.31, 1.37, 33.37], [8.88, 3.13, 31.15], [9.32, 1.37, 28.91], [-0.68, 2.64, 27.77], [8.91, 3.16, 26.73], [-2.42, 9.66, 37.84], [2.79, 1.62, 35.64], [4.53, 1.12, 34.5], [-2.42, 9.66, 33.37], [2.79, 1.63, 31.15], [-2.42, 9.65, 28.93], [4.53, 1.12, 27.78], [2.79, 1.63, 26.76], [-3.29, 6.64, 37.84], [-3.73, 8.4, 35.64], [-1.99, 7.9, 34.5], [-3.29, 6.64, 33.37], [-3.73, 8.4, 31.15], [-3.3, 6.67, 28.92], [-1.99, 7.9, 27.77], [-3.72, 8.46, 26.66], [7.15, 3.63, 37.84], [6.7, 5.39, 35.64], [-2.86, 4.89, 34.5], [7.14, 3.63, 33.37], [6.71, 5.39, 31.15], [7.13, 3.62, 28.93], [-2.86, 4.89, 27.87], [6.72, 5.36, 26.73], [6.28, 0.62, 37.84], [5.84, 2.38, 35.64], [7.57, 1.88, 34.5], [6.27, 0.62, 33.37], [5.84, 2.38, 31.15], [6.27, 0.62, 28.91], [7.56, 1.88, 27.73], [5.79, 2.36, 26.66], [5.84, 8.9, 37.84], [-0.25, 0.87, 35.64], [1.49, 0.37, 34.5], [5.84, 8.9, 33.37], [-0.25, 0.87, 31.15], [5.84, 8.91, 28.91], [1.49, 0.38, 27.77], [-0.24, 0.89, 26.67], [4.97, 5.89, 37.84], [4.53, 7.65, 35.64], [6.27, 7.15, 34.5], [4.97, 5.89, 33.37], [4.53, 7.65, 31.15], [4.96, 5.9, 28.91], [6.28, 7.17, 27.73], [4.56, 7.67, 26.67], [2.8, 8.15, 37.84], [8.01, 0.12, 35.64], [4.1, 9.41, 34.5], [2.79, 8.15, 33.37], [8.01, 0.12, 31.15], [2.8, 8.16, 28.89], [4.11, 9.41, 27.74], [7.99, 0.14, 26.67]], "largest_force_eV_per_A": 0.029}, "notes_on_the_results": {"warnings": ["The joined cell has rearranged, moving an atom of Se in Rb₂Se by 2.9 Å, and another search could end elsewhere.", "The crystals have begun to react or mix, and the values include that. These atoms have lost at least half of their shortest bonds to their own crystal, and are bonded to the other: 1 Se of Rb₂Se (from Rb to Ti)."]}, "run_times": ["structure search with the learned potential PET-MAD and D3 (152 atoms): 201 s on 16 vCPUs (AMD EPYC).", "r²SCAN+rVV10 potentials and edges of a bulk crystal in our DFT code (3 atoms): 5 s on 16 vCPUs (AMD EPYC).", "HSE06 band edges of a bulk crystal in our DFT code (3 atoms): 5 s on 16 vCPUs (AMD EPYC).", "r²SCAN+rVV10 relaxation of a slab in our DFT code, 5 runs (48 to 152 atoms): 45 to 1,637 s each on 16 vCPUs (AMD EPYC).", "r²SCAN+rVV10 relaxation of a slab in our DFT code (152 atoms): 2,569 s on 16 vCPUs (AMD EPYC).", "r²SCAN+rVV10 single point of a slab in our DFT code (152 atoms): 745 s on 60 vCPUs (AMD EPYC).", "r²SCAN+rVV10 single point of a slab in our DFT code, 3 runs (48 to 104 atoms): 35 to 118 s each on 16 vCPUs (AMD EPYC).", "r²SCAN+rVV10 single point of a slab in our DFT code (152 atoms): 365 s on 60 vCPUs (Intel Xeon)."]}